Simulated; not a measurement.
{"film": "amorphous In–Mg oxide (In:Mg = 5:1)", "defect": "an oxygen vacancy", "series": "Oxygen vacancies in amorphous In–Mg oxide (In:Mg = 5:1), from site to site", "method": "Plane-wave PAW DFT in our DFT code, at the one k-point (¼, ¼, ¼) and at the film's own fixed lattice. r²SCAN found the structures, with the middle of a smooth cutoff at 330 eV in the searches and then at 540 eV. HSE06, DD-PBE0 and HISS are single points at those structures, at 510 eV. DD-PBE0 has 1/ε∞ = 0.254 of exact exchange, by the film's calculated ε∞, and HISS is a double range-separated hybrid. An even number of electrons was relaxed without spin, and then tested for a lower magnetic state in r²SCAN, but in the hybrids only at saddles with a narrow gap. \"HSE06, relaxed\" is no single point, but has each structure converged again in HSE06. At each charge DFT relaxed starting structures about the site, and for a full shell that stayed there a learned potential proposed more. The lowest form at the site was taken, which needn't be the lowest in the cell. Where hops were searched, it then settled, step by step, into any lower minimum that it reaches with its electrons kept, either over less than 0.2 eV or, if that minimum is no hop away, by a way no higher than its lowest hop. Values are for the settled form unless they say otherwise. A vacancy lies at that O site of the perfect film which is left over when all O are matched to those by the least movement, so it can move while trapped electrons stay on some of the same metals. An ionised one often settles at another site, and its main level then includes that move. Annealing, which wasn't done, would let an ionised one find lower sites and the glass close up further about it, and so raise its levels. Where no other start held two electrons, some moved metals or an O by 1 to 3 Å to make room for them, and how fast such a form arises is unknown. A hop moves an O or H by over 1.5 Å to another site, or changes what an H is bonded to. It keeps any trapped electrons at every minimum and saddle on its way, and in r²SCAN has a barrier back of at least 0.15 eV. Its barrier is r²SCAN's highest saddle over the start, with no zero-point energy or correction for images. Where it has several, those within 0.1 eV of that one were tested too, and some lower ones, as where its prefactor is large. Its rate adds the waiting time over any of them that lengthens the wait by a quarter or more in some method. An untested one may still be the slowest. A rate is along that one way, and counts no time in any minimum but the start. A hop's end may fall further. A single hop may be undone, so these aren't the activation energies of diffusion. Climbing-image nudged elastic bands (NEBs) ran towards the likeliest neighbouring minima. A saddle was sought at each hump, and any that converged was relaxed down both sides, until saddles, or NEBs with no hump, joined the two ends, or a few rounds had run. The lowest hops found are given, with each sort of end in turn. Rates are from harmonic transition-state theory with quantum modes and no thermal expansion, times Skodje and Truhlar's tunnelling factor for a parabolic barrier. A prefactor is one saddle's rate divided by exp(−barrier/kT), so it includes the zero-point energy, which the barrier leaves out. Every method's rate has r²SCAN's prefactor, in which any other mode within 15 cm⁻¹ of zero counts as 15. The modes are the whole cell's, at the lower cutoff. Structures and charges are r²SCAN's. A metal counts as bonded to O and to H within 2.65 and 2.45 Å for In and 2.65 and 2.45 Å for Mg. A bond to O is broken or made if it passes that by 0.15 Å on both sides. Coordinates are in Å from the O, the vacant site, the H or the middle of two H.", "film's_making": "The film is modelled by 6 cubic and periodic cells of 145 atoms, with no surface and no hydrogen of their own. They're fully oxidised (In at +3, Mg at +2), so no cation dopes them, and they have no carriers. A learned potential cooled each from a melt, at 30 K/ps from 1,900 to 700 K, at no pressure. Its cations began mixed at random, and cells so small can't show whether they would separate. 2 more of this film's cells were dropped for beginning to crystallise. r²SCAN relaxed the cells to zero pressure, though a cube keeps a shear stress, mostly of 1 to 2 GPa, and aged them: it put a vacancy (neutral, and +2) or a proton at each O, or a hydride beside each metal atom, relaxed, undid that and relaxed again, and kept forms that were over 0.04 eV lower with no O–O or metal–metal bond. A wider search can still find lower ones. A sputtered or ALD film isn't made so, and its structure may differ.", "known_errors": "A random sample of defects was repeated, across some tens of amorphous oxides of In or Sn with various other cations. At the same structures, 55 r²SCAN barriers differed in VASP by 0.04 eV (root mean square; 5% of their mean). Against the RPA at the same structures, 227 barriers differed by 14% of their mean in r²SCAN, 8% in HSE06, 7% in DD-PBE0 and 18% in HISS (root mean squares). On average r²SCAN's were 7% lower, and HISS's 7% higher. The following tests are of the same methods in amorphous In–Ga–Zn oxides, and not in this film. At 34 sites r²SCAN's search was repeated with twice the effort and another seed. Of their 50 lowest barriers, 37 stayed within 0.05 eV. The rest moved by a median of 24%, and three several-fold, mostly as the defect began in another form. At the full cutoff and with opposite finite differences, 12 hops' r²SCAN prefactors moved by 0.08 of a decade (root mean square; 20%), but the harmonic approximation itself wasn't tested. Converged again in cells eight times as large, in r²SCAN at the lower cutoff, 61 barriers moved by 0.10 eV (root mean square; 12% of their mean), and most where the defect rearranges the film widely. Nine more had saddles whose filled level lay over r²SCAN's conduction edge or within 0.3 eV of it, and at least four of those ionised. Even with their electrons kept at the defect, the nine fell by 25% on average (17% in HSE06 at those structures), and two by over 75%. ", "lab_check": "Nothing that this method gives for defects in this film has been checked against measurements. Against six measured amorphous oxides with Sn or Mg, HSE06's gaps were on average 31% too narrow, and HISS's and DD-PBE0's 12 and 15% off (root mean squares). What follows is of the same method in oxides of In, Ga and Zn alone. We found no measured barrier or rate that is known to be this defect's, so these values are unchecked. Models of films' anneals and transistors' drift that were built on like calculations have missed their tests against measurements.", "cell": {"atoms": "In50 Mg10 O85", "side_Å": 12.35, "film's_density_g/cm³": 6.47}, "site": "cell 6, site 115 (In3Mg), an O that was chosen at random, apart from its cell's others", "charges": [{"charge": "+2", "start": {"vacant_O_site_in_the_perfect_film": {"its_metals_(and_how_many_O_each_has)": "Mg at 2.02 Å (5 O), In at 2.05 Å (5 O), In at 2.12 Å (5 O), In at 2.17 Å (6 O)", "Bader_charge_e": -1.37, "electron's_potential_energy_over_the_mean_at_O_eV": -0.15}}, "search": "14 relaxations at neighbouring places, 24 NEBs and 22 saddles", "hops": [{"hop": "the vacancy moves", "saddles_on_the_way": 1, "film's_change": {"furthest_move": "O by 2.10 Å", "move_over_0.5_Å": "2 O", "bonds_broken": "2 In–O and 1 Mg–O", "bonds_made": "3 In–O and 1 Mg–O"}, "saddle": {"its_unstable_mode_moves_most": "O", "moving_O's_metals": "In at 2.05 Å (5 O), In at 2.09 Å (5 O), In at 2.58 Å (6 O)", "atoms_within_3.5_Å_of_the_moving_O_xyz": "O 0.00 0.00 0.00; In -0.06 -1.59 -1.30; In -1.42 1.13 1.05; In 1.63 1.94 -0.49; O 0.27 2.47 1.09; O 1.38 -2.45 0.07; In 0.32 -2.17 1.89; O 2.63 0.69 1.01; O -2.43 -1.55 -1.05; In 1.11 1.18 2.64; O -2.98 1.47 -0.25; O 2.46 -0.82 -2.09; O 1.42 -0.83 2.96; In 3.16 -1.26 -0.07; O -2.85 -0.33 1.87; O -1.00 0.96 3.17", "imaginary_wavenumber_cm⁻¹": 155}, "end": {"metals_about_the_emptied_site": "In3Mg"}, "end_over_the_start_eV": {"r²SCAN": -0.75, "HSE06": -0.81, "DD-PBE0": -0.82, "HISS": -0.91, "HSE06, relaxed": -0.8}, "barrier_eV": {"r²SCAN": 0.24, "HSE06": 0.28, "DD-PBE0": 0.28, "HISS": 0.31, "HSE06, relaxed": 0.29}, "barrier's_range_across_methods": {"eV": 0.07, "percent_of_their_mean": 25}, "zero-point_change_eV": 0.0, "rates": {"100 °C": {"prefactor_THz": 1.5, "log10_of_the_rate_per_second": {"r²SCAN": 8.9, "HSE06": 8.4, "DD-PBE0": 8.4, "HISS": 8.0, "HSE06, relaxed": 8.2}, "range_in_decades": 1.0}, "250 °C": {"prefactor_THz": 1.4, "log10_of_the_rate_per_second": {"r²SCAN": 9.9, "HSE06": 9.5, "DD-PBE0": 9.5, "HISS": 9.2, "HSE06, relaxed": 9.3}, "range_in_decades": 0.7}, "400 °C": {"prefactor_THz": 1.4, "log10_of_the_rate_per_second": {"r²SCAN": 10.4, "HSE06": 10.1, "DD-PBE0": 10.1, "HISS": 9.8, "HSE06, relaxed": 10.0}, "range_in_decades": 0.5}}}, {"hop": "the vacancy moves", "saddles_on_the_way": 3, "at_the_highest": "a rearrangement on the way", "film's_change": {"furthest_move": "O by 2.32 Å", "move_over_0.5_Å": "5 O, 2 Mg and 1 In", "bonds_broken": "5 In–O and 2 Mg–O", "bonds_made": "8 In–O and 4 Mg–O"}, "saddle": {"its_unstable_mode_moves_most": "O", "moving_O's_metals": "In at 2.02 Å (5 O), In at 2.05 Å (5 O), In at 2.15 Å (6 O)", "atoms_within_3.5_Å_of_the_moving_O_xyz": "O 0.00 0.00 0.00; In -0.39 -0.93 1.75; In -1.04 0.08 -1.77; In 2.10 0.28 -0.37; O 1.39 -2.34 0.83; O -1.09 2.22 -1.42; O 1.70 2.18 0.76; O 1.55 0.60 -2.42; O 0.46 0.60 2.91; O -1.41 -2.06 -1.84; In -2.22 2.56 0.50; O -1.36 -2.79 1.48; In 1.12 -3.09 -1.09", "imaginary_wavenumber_cm⁻¹": 72}, "end": {"metals_about_the_emptied_site": "In3"}, "end_over_the_start_eV": {"r²SCAN": -0.47, "HSE06": -0.41, "DD-PBE0": -0.42, "HISS": -0.38, "HSE06, relaxed": -0.43}, "barrier_eV": {"r²SCAN": 0.27, "HSE06": 0.3, "DD-PBE0": 0.3, "HISS": 0.36, "HSE06, relaxed": 0.29}, "barrier's_range_across_methods": {"eV": 0.09, "percent_of_their_mean": 31}, "zero-point_change_eV": -0.04, "other_saddles_that_slow_it": [{"over_r²SCAN's_highest_eV": {"r²SCAN": -0.01, "HSE06": -0.05, "DD-PBE0": -0.05, "HISS": -0.09}, "imaginary_wavenumber_cm⁻¹": 79, "zero-point_change_eV": -0.03, "prefactor_THz": {"100 °C": 14.0, "250 °C": 13.0, "400 °C": 12.0}}, {"over_r²SCAN's_highest_eV": {"r²SCAN": -0.02, "HSE06": -0.06, "DD-PBE0": -0.06, "HISS": -0.1}, "imaginary_wavenumber_cm⁻¹": 75, "zero-point_change_eV": -0.02, "prefactor_THz": {"100 °C": 5.3, "250 °C": 5.0, "400 °C": 4.9}}], "rates": {"100 °C": {"prefactor_THz": 30.0, "log10_of_the_rate_per_second": {"r²SCAN": 9.1, "HSE06": 9.0, "DD-PBE0": 9.0, "HISS": 8.4, "HSE06, relaxed": 9.1}, "range_in_decades": 0.7}, "250 °C": {"prefactor_THz": 26.0, "log10_of_the_rate_per_second": {"r²SCAN": 10.1, "HSE06": 10.0, "DD-PBE0": 10.0, "HISS": 9.7, "HSE06, relaxed": 10.1}, "range_in_decades": 0.4}, "400 °C": {"prefactor_THz": 25.0, "log10_of_the_rate_per_second": {"r²SCAN": 10.6, "HSE06": 10.6, "DD-PBE0": 10.6, "HISS": 10.3, "HSE06, relaxed": 10.6}, "range_in_decades": 0.3}}, "notes": ["Its rates count the other saddles given too, while the barrier and the prefactor beside them are those of r²SCAN's highest alone. A height over it is from single points at both saddles, as the search left them, with spin tested only at a narrow gap. Relaxed HSE06 takes HSE06's."]}, {"hop": "the vacancy moves", "saddles_on_the_way": 1, "film's_change": {"furthest_move": "O by 2.20 Å", "move_over_0.5_Å": "6 O, 1 Mg and 1 In", "bonds_broken": "5 In–O and 1 Mg–O", "bonds_made": "6 In–O and 2 Mg–O"}, "saddle": {"its_unstable_mode_moves_most": "O", "moving_O's_metals": "Mg at 1.90 Å (4 O), In at 2.15 Å (6 O), In at 2.16 Å (5 O)", "atoms_within_3.5_Å_of_the_moving_O_xyz": "O 0.00 0.00 0.00; Mg -0.90 -1.32 -1.03; In -0.17 -0.20 2.13; In 0.99 1.76 -0.77; O 1.29 1.66 1.45; In -2.14 1.52 -0.50; In 2.40 -1.52 0.23; O -0.64 -2.81 0.13; O -0.71 2.12 -1.89; O -2.69 -0.55 -1.11; O -0.14 -0.90 -2.83; O 1.35 -1.72 2.05; O -2.30 -0.85 2.26; O 2.13 1.17 -2.50", "imaginary_wavenumber_cm⁻¹": 185}, "end": {"metals_about_the_emptied_site": "In4"}, "end_over_the_start_eV": {"r²SCAN": -1.55, "HSE06": -1.66, "DD-PBE0": -1.68, "HISS": -1.89, "HSE06, relaxed": -1.64}, "barrier_eV": {"r²SCAN": 0.31, "HSE06": 0.36, "DD-PBE0": 0.36, "HISS": 0.44, "HSE06, relaxed": 0.35}, "barrier's_range_across_methods": {"eV": 0.13, "percent_of_their_mean": 36}, "zero-point_change_eV": -0.02, "rates": {"100 °C": {"prefactor_THz": 8.3, "log10_of_the_rate_per_second": {"r²SCAN": 8.8, "HSE06": 8.1, "DD-PBE0": 8.0, "HISS": 7.0, "HSE06, relaxed": 8.1}, "range_in_decades": 1.8}, "250 °C": {"prefactor_THz": 7.7, "log10_of_the_rate_per_second": {"r²SCAN": 9.9, "HSE06": 9.4, "DD-PBE0": 9.4, "HISS": 8.7, "HSE06, relaxed": 9.5}, "range_in_decades": 1.3}, "400 °C": {"prefactor_THz": 7.5, "log10_of_the_rate_per_second": {"r²SCAN": 10.6, "HSE06": 10.2, "DD-PBE0": 10.2, "HISS": 9.6, "HSE06, relaxed": 10.2}, "range_in_decades": 1.0}}}]}, {"charge": "0", "start": {"vacant_O_site_in_the_perfect_film": {"its_metals_(and_how_many_O_each_has)": "Mg at 2.02 Å (5 O), In at 2.05 Å (5 O), In at 2.12 Å (5 O), In at 2.17 Å (6 O)", "Bader_charge_e": -1.37, "electron's_potential_energy_over_the_mean_at_O_eV": -0.15}, "trapped_electrons": {"of_the_highest_filled_level": "In with 4 O has 22% (and gains 0.71 e), In with 5 O has 10% (and gains 0.27 e)", "closest_of_those_metals": "In–In at 3.12 Å, against 3.73 in the perfect film"}}, "search": "15 relaxations at neighbouring places, 14 NEBs and 13 saddles", "ionising": "It can give electrons to the conduction band. In r²SCAN the lowest such way found has its top 0.47 eV over the start. That is only an upper bound, and has no rate, since the band lies well over its true edge at this k-point.", "hops": "None with a converged saddle and its electrons trapped all the way was found within about 3.5 eV, which doesn't show that there is none.", "notes": ["The search went on past any minimum in which its electrons stayed on the same two metals, or in the same lone pair of a Sn, Sb or Ge, and counted that as its own site."]}], "note_on_the_runs": "A run of rough relaxations has up to four, with the time of all and the steps of the longest.", "run_times": ["rough r²SCAN relaxations of a search, in our DFT code, 8 runs (144 atoms): 291 to 1,035 s each on 4 vCPUs (AMD EPYC, Intel Xeon).", "rough r²SCAN bands, with their saddles and descents, in our DFT code, 38 runs (144 atoms): 137 to 6,689 s each on 4 vCPUs (AMD EPYC, Intel Xeon).", "r²SCAN saddle search and single point, in our DFT code, 3 runs (144 atoms): 229 to 314 s each on 8 vCPUs (Intel Xeon).", "single points in HSE06, DD-PBE0, HISS, with the search for lower states, in our DFT code, 6 runs (144 atoms): 34 to 74 s each on one H100.", "HSE06 saddle search and single point, in our DFT code, 3 runs (144 atoms): 26 to 27 s each on one H100.", "r²SCAN relaxation and single point, in our DFT code, 4 runs (144 atoms): 188 to 281 s each on 8 vCPUs (Intel Xeon).", "HSE06 relaxation and single point, in our DFT code, 3 runs (144 atoms): 23 to 37 s each on one H100.", "the whole cell's rough r²SCAN force constants, by finite differences, in our DFT code, 6 runs (144 atoms): 138 to 167 s each on one H100.", "single points in r²SCAN, HSE06, DD-PBE0, HISS, with the search for lower states, in our DFT code, 3 runs (144 atoms): 37 to 43 s each on one H100."]}